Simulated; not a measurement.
{"subject": "Diffusion of Ir's own atoms along the coincidence interface of Ir(111) with Ti-terminated TiN(111)", "series": ["Solutes and the host's own atoms diffusing along the coincidence interface of Ir(111) with Ti-terminated TiN(111), in which the moving element changes", "Diffusion of the host's own atoms along interfaces of Ir (fcc), in which the liner or cap changes"], "method": "Plane-wave PAW r²SCAN, at a cutoff of 570 eV, with no spin–orbit coupling, zero-point energy, tunnelling or entropy. The periodic cell has 187 sites and one defect, 10.9 Å from its images. Its size is fixed, as are the atoms at its second interface, 13.4 Å away through the Ir and 9.4 Å on the other side. The perfect crystal's cell has 108 sites, and meshes that are about as dense. A learned potential proposed the defect's forms and the hops between them, some of several atoms at once, from 4.5 Å into the Ir, where heights are negative, to 1.0 Å beyond the interface. An optimiser of ours then relaxed on r²SCAN's forces the forms that might be lowest, and the forms and saddles of the lowest routes, aiming at 0.03 eV/Å, on 4 k-points and with a Gaussian smearing of 0.25 eV. Those runs had no spin. For some lesser hop it found only a path that stays under the route's top, and no saddle. Hops in which atoms pass from site to site in a ring round the cell were left out. Each relaxed hop was traced from end to end, in steps that move no atom by more than about 1 Å, so a short one may have no points but its ends and its top. No frequencies were calculated. Each energy is a single point on 25 k-points, with a search for lower electronic states, extrapolated from a smearing of 0.15 eV. There the program solves a few k-points and interpolates to the rest, and the search's trials take a coarser mesh. The other methods are such single points on r²SCAN's deciding structures, on 25 k-points, scaled to their own volume of Ir: PBEsol (480 eV, lengths × 0.9959) and RPBE (480 eV, lengths × 1.011). Lengths, charges and moments are r²SCAN's. A route is a chain of hops that carries the defect on without end, at least partly along the named direction, and its migration barrier is its highest point over that defect's lowest form. An activation energy adds the cost of forming that defect, with the host's atoms taken from or given to the perfect crystal.", "known_errors": "In random cases without a gap, a second search, twice as hard and on another potential, changed the easiest direction's value by 0.03 eV on average (2% of the mean value), and by over 0.1 eV in 4 of 32, and the other direction's by 0.02 eV on average (1% of the mean value), and by over 0.1 eV in 3 of 32. In tests, mostly of metals' grain boundaries, a new search in a cell of about twice the area changed the easiest direction's value by 0.15 eV on average (8% of the mean value), and by over 0.1 eV in 7 of 12, and the other direction's by 0.13 eV on average (6% of the mean value), and by over 0.1 eV in 3 of 11. One ordered boundary or interface at 0 K isn't a real one, which is more disordered and has many routes.", "lab_check": "This sort missed its lab check, of activation energies along wires' interfaces. Differences between liners or caps were off by 0.39 eV, or 128% of their measured size. Real liners and caps are often amorphous, and ours are crystals.", "clean_interface": {"method": "r²SCAN", "surface_cells_of_wire_and_partner": [16, 13], "angle_between_their_shortest_lattice_vectors_deg": 13.9, "wire_strain_percent": 0, "partner_principal_strains_percent": [0.8, 0.8], "wire_thickness_A": 13.4, "partner_thickness_A": 9.4, "wire_atoms_in_a_full_layer": 16, "wire_atoms_added_at_the_interface": 0, "wires_outer_layers": [{"atoms": 16, "spacing_from_the_partners_first_layer_A": 2.2}], "pairs_across_the_interface": {"Ir-N": {"shortest_A": 3.36}, "Ir-Ti": {"shortest_A": 2.41, "within_3.61_A": {"pairs_per_nm2": 46.9, "mean_A": 2.88}}}, "work_of_separation_J_m2": 5.85, "work_of_parting_one_layer_within_the_wire_J_m2": 3.65, "found_by": "learned potentials' searches over translations and the number of the wire's atoms, with the lowest forms relaxed in r²SCAN. The orientation and termination were chosen, and the interface was kept sharp."}, "doubts": ["Some of these results are doubtful; see the notes after them."], "in_the_perfect_crystal": [{"defect": "the Ir vacancy", "searched": {"PET-MAD": {"starts": 5, "forms": 1, "paths": 1}, "r²SCAN": {"forms": 1, "paths": 1}}, "forms": [{"form": "A", "emptiest_Ir_site_before_it_was_emptied": {"neighbours_A": {"Ir": [2.72, 2.72, 2.72, 2.72, 2.72, 2.72, 2.72, 2.72, 2.72, 2.72, 2.72, 2.72]}, "next_atom_beyond_those_A": 3.84, "Voronoi_volume_A3": 14.2}, "nearest_atom_to_that_site_now_A": 2.68, "over_the_lowest_form_eV": {"r²SCAN": 0.0}}], "formation_energy_eV": {"r²SCAN": 1.67, "PBEsol": 1.91, "RPBE": 1.58}, "main_hops": [{"hop": 1, "between_forms": ["A", "A"], "atoms_that_move_A": [["Ir", 2.64]], "Ir_at_the_top": {"neighbours_A": {"Ir": [2.49, 2.49, 2.49, 2.49, 2.9, 2.9, 2.9, 2.91]}, "next_atom_beyond_those_A": 3.6, "Voronoi_volume_A3": 17.7, "Bader_charge_e": 0.09}, "top_over_its_two_ends_eV": {"r²SCAN": [2.66, 2.66]}, "top_over_the_lowest_form_eV": {"r²SCAN": 2.66}}], "lowest_route_in_any_direction": {"hops_in_a_repeat": 1, "repeat_A": 2.72, "highest_hop": 1, "migration_barrier_eV": {"r²SCAN": 2.66, "PBEsol": 2.8, "RPBE": 2.49}}}, {"defect": "the Ir interstitial", "searched": {"PET-MAD": {"starts": 36, "forms": 2, "paths": 62}, "r²SCAN": {"forms": 2, "paths": 1}}, "forms": [{"form": "A", "Ir_atom_farthest_off_a_site": {"neighbours_A": {"Ir": [2.2, 2.39, 2.39, 2.4, 2.4, 2.76, 2.89, 2.91, 2.91, 2.93]}, "next_atom_beyond_those_A": 3.8, "Voronoi_volume_A3": 12.7, "from_the_nearest_Ir_site_A": 1.1, "Bader_charge_e": -0.03}, "host_atoms_well_off_their_sites": 2, "over_the_lowest_form_eV": {"r²SCAN": 0.0}}, {"form": "B", "Ir_atom_farthest_off_a_site": {"neighbours_A": {"Ir": [2.22, 2.22, 2.22, 2.22]}, "next_atom_beyond_those_A": 3.19, "Voronoi_volume_A3": 13.6, "from_the_nearest_Ir_site_A": 1.66, "Bader_charge_e": 0.2}, "host_atoms_well_off_their_sites": 1, "over_the_lowest_form_eV": {"r²SCAN": 1.78}}], "formation_energy_eV": {"r²SCAN": 9.38, "PBEsol": 9.79, "RPBE": 8.62}, "main_hops": [{"hop": 1, "between_forms": ["A", "A"], "atoms_that_move_A": [["Ir", 1.17], ["Ir", 0.82], ["Ir", 0.81]], "Ir_at_the_top": {"neighbours_A": {"Ir": [2.23, 2.32, 2.36, 2.36, 2.41, 2.56]}, "next_atom_beyond_those_A": 2.98, "Voronoi_volume_A3": 12.6, "Bader_charge_e": 0.02}, "top_over_its_two_ends_eV": {"r²SCAN": [0.09, 0.09]}, "top_over_the_lowest_form_eV": {"r²SCAN": 0.09}}], "lowest_route_in_any_direction": {"hops_in_a_repeat": 2, "repeat_A": 3.84, "highest_hop": 1, "migration_barrier_eV": {"r²SCAN": 0.09, "PBEsol": 0.12, "RPBE": 0.1}}}], "at_the_interface": [{"defect": "the Ir vacancy", "searched": {"PET-MAD": {"starts": 44, "forms": 12, "paths": 45}, "r²SCAN": {"forms": 11, "paths": 5, "further_tops_looked_at": 1}}, "forms": [{"form": "A", "emptiest_Ir_site_before_it_was_emptied": {"height_A": -3.42, "neighbours_A": {"Ir": [2.68, 2.68, 2.68, 2.69, 2.69, 2.69, 2.72, 2.72, 2.72, 2.74, 2.74, 2.74]}, "next_atom_beyond_those_A": 3.82, "Voronoi_volume_A3": 14.0}, "nearest_atom_to_that_site_now_A": 2.55, "over_the_lowest_form_eV": {"r²SCAN": 0.0}}, {"form": "B", "emptiest_Ir_site_before_it_was_emptied": {"height_A": -1.22, "neighbours_A": {"Ti": [2.41], "Ir": [2.67, 2.67, 2.67, 2.69, 2.69, 2.7, 2.72, 2.73, 2.74]}, "next_atom_beyond_those_A": 3.47, "Voronoi_volume_A3": 14.5}, "nearest_atom_to_that_site_now_A": 2.15, "over_the_lowest_form_eV": {"r²SCAN": 0.07}}, {"form": "C", "emptiest_Ir_site_before_it_was_emptied": {"height_A": -3.39, "neighbours_A": {"Ir": [2.67, 2.68, 2.69, 2.7, 2.71, 2.71, 2.72, 2.74, 2.74, 2.74, 2.78, 2.8]}, "next_atom_beyond_those_A": 3.8, "Voronoi_volume_A3": 14.3}, "nearest_atom_to_that_site_now_A": 2.48, "over_the_lowest_form_eV": {"r²SCAN": 0.19}}, {"form": "D", "emptiest_Ir_site_before_it_was_emptied": {"height_A": -3.38, "neighbours_A": {"Ir": [2.69, 2.7, 2.7, 2.71, 2.71, 2.72, 2.72, 2.72, 2.74, 2.75, 2.75, 2.76]}, "next_atom_beyond_those_A": 3.77, "Voronoi_volume_A3": 14.3}, "nearest_atom_to_that_site_now_A": 2.52, "over_the_lowest_form_eV": {"r²SCAN": 0.26}}, {"form": "E", "emptiest_Ir_site_before_it_was_emptied": {"height_A": -3.36, "neighbours_A": {"Ir": [2.69, 2.7, 2.7, 2.7, 2.7, 2.72, 2.72, 2.73, 2.74, 2.75, 2.79, 2.8]}, "next_atom_beyond_those_A": 3.83, "Voronoi_volume_A3": 14.3}, "nearest_atom_to_that_site_now_A": 2.64, "over_the_lowest_form_eV": {"r²SCAN": 0.31}}, {"form": "F", "emptiest_Ir_site_before_it_was_emptied": {"height_A": -3.35, "neighbours_A": {"Ir": [2.69, 2.7, 2.7, 2.71, 2.71, 2.72, 2.73, 2.73, 2.74, 2.76, 2.79, 2.81]}, "next_atom_beyond_those_A": 3.8, "Voronoi_volume_A3": 14.4}, "nearest_atom_to_that_site_now_A": 2.63, "over_the_lowest_form_eV": {"r²SCAN": 0.42}}, {"form": "G", "emptiest_Ir_site_before_it_was_emptied": {"height_A": -3.35, "neighbours_A": {"Ir": [2.69, 2.7, 2.72, 2.72, 2.72, 2.72, 2.73, 2.75, 2.75, 2.76, 2.78, 2.79]}, "next_atom_beyond_those_A": 3.82, "Voronoi_volume_A3": 14.5}, "nearest_atom_to_that_site_now_A": 2.67, "over_the_lowest_form_eV": {"r²SCAN": 0.51}}, {"form": "H", "emptiest_Ir_site_before_it_was_emptied": {"height_A": -1.1, "neighbours_A": {"Ti": [2.43, 3.06, 3.12], "Ir": [2.65, 2.69, 2.71, 2.74, 2.74, 2.75, 2.75, 2.76, 2.8]}, "next_atom_beyond_those_A": 3.67, "Voronoi_volume_A3": 14.6}, "nearest_atom_to_that_site_now_A": 2.24, "over_the_lowest_form_eV": {"r²SCAN": 0.65}}, {"form": "I", "emptiest_Ir_site_before_it_was_emptied": {"height_A": -1.08, "neighbours_A": {"Ti": [2.52, 2.81], "Ir": [2.66, 2.71, 2.72, 2.74, 2.76, 2.76, 2.77, 2.78, 2.8]}, "next_atom_beyond_those_A": 3.22, "Voronoi_volume_A3": 14.8}, "nearest_atom_to_that_site_now_A": 2.42, "over_the_lowest_form_eV": {"r²SCAN": 0.77}}, {"form": "J", "emptiest_Ir_site_before_it_was_emptied": {"height_A": -1.09, "neighbours_A": {"Ti": [2.52, 2.83], "Ir": [2.65, 2.7, 2.71, 2.73, 2.75, 2.76, 2.76, 2.79, 2.82]}, "next_atom_beyond_those_A": 3.17, "Voronoi_volume_A3": 14.7}, "nearest_atom_to_that_site_now_A": 2.42, "over_the_lowest_form_eV": {"r²SCAN": 0.79}}], "formation_energy_eV": {"r²SCAN": 1.19, "PBEsol": 1.47, "RPBE": 1.14}, "main_hops": [{"hop": 1, "between_forms": ["B", "B"], "atoms_that_move_A": [["Ir", 2.6]], "Ir_at_the_top": {"height_A": -0.87, "neighbours_A": {"Ti": [2.32, 2.49], "Ir": [2.54, 2.54, 2.65]}, "next_atom_beyond_those_A": 3.1, "Voronoi_volume_A3": 17.1, "Bader_charge_e": -0.73}, "top_over_its_two_ends_eV": {"r²SCAN": [1.14, 1.14]}, "top_over_the_lowest_form_eV": {"r²SCAN": 1.22}}, {"hop": 2, "between_forms": ["B", "I"], "atoms_that_move_A": [["Ir", 2.64]], "Ir_at_the_top": {"height_A": -0.84, "neighbours_A": {"Ti": [2.31, 2.54, 2.82], "Ir": [2.54, 2.59, 2.67]}, "next_atom_beyond_those_A": 3.08, "Voronoi_volume_A3": 17.3, "Bader_charge_e": -0.77}, "top_over_its_two_ends_eV": {"r²SCAN": [1.34, 0.64]}, "top_over_the_lowest_form_eV": {"r²SCAN": 1.42}}, {"hop": 3, "between_forms": ["B", "J"], "atoms_that_move_A": [["Ir", 2.71]], "Ir_at_the_top": {"height_A": -0.91, "neighbours_A": {"Ti": [2.3, 2.83, 2.84], "Ir": [2.47, 2.58, 2.66, 2.97]}, "next_atom_beyond_those_A": 3.16, "Voronoi_volume_A3": 17.4, "Bader_charge_e": -0.7}, "top_over_its_two_ends_eV": {"r²SCAN": [1.79, 1.07]}, "top_over_the_lowest_form_eV": {"r²SCAN": 1.86}}, {"hop": 4, "between_forms": ["I", "J"], "atoms_that_move_A": [["Ir", 2.79]], "Ir_at_the_top": {"height_A": -0.78, "neighbours_A": {"Ti": [2.38, 2.44], "Ir": [2.52, 2.56, 2.71]}, "next_atom_beyond_those_A": 3.04, "Voronoi_volume_A3": 17.7, "Bader_charge_e": -0.79}, "top_over_its_two_ends_eV": {"r²SCAN": [1.55, 1.54]}, "top_over_the_lowest_form_eV": {"r²SCAN": 2.33}}], "lowest_route_along_[-101]": {"hops_in_a_repeat": 4, "repeat_A": {"[-101]": 5.44, "[1-21]": 9.42}, "highest_hop": 4, "migration_barrier_eV": {"r²SCAN": 2.33, "PBEsol": 2.36, "RPBE": 2.16}}, "lowest_route_along_[1-21]": {"hops_in_a_repeat": 4, "repeat_A": {"[-101]": 5.44, "[1-21]": 9.42}, "highest_hop": 4, "migration_barrier_eV": {"r²SCAN": 2.33, "PBEsol": 2.36, "RPBE": 2.16}}}, {"defect": "the Ir interstitial", "searched": {"PET-MAD": {"starts": 202, "forms": 27, "paths": 1164}, "r²SCAN": {"forms": 12, "paths": 6, "further_tops_looked_at": 11}}, "forms": [{"form": "A", "Ir_atom_farthest_off_a_site": {"height_A": 0.63, "neighbours_A": {"N": [1.97], "Ti": [2.27, 2.36, 2.39], "Ir": [2.5, 2.57, 2.57]}, "next_atom_beyond_those_A": 3.06, "Voronoi_volume_A3": 12.6, "from_the_nearest_Ir_site_A": 2.26, "Bader_charge_e": -0.58}, "host_atoms_well_off_their_sites": 2, "over_the_lowest_form_eV": {"r²SCAN": 0.0}}, {"form": "B", "Ir_atom_farthest_off_a_site": {"height_A": 0.67, "neighbours_A": {"N": [1.98], "Ti": [2.28, 2.29, 2.49], "Ir": [2.52, 2.55, 2.63]}, "next_atom_beyond_those_A": 2.87, "Voronoi_volume_A3": 12.2, "from_the_nearest_Ir_site_A": 2.18, "Bader_charge_e": -0.61}, "host_atoms_well_off_their_sites": 2, "over_the_lowest_form_eV": {"r²SCAN": 0.4}}, {"form": "C", "Ir_atom_farthest_off_a_site": {"height_A": 0.69, "neighbours_A": {"N": [2.31, 2.32, 2.33], "Ti": [2.32, 2.32, 2.32, 2.72], "Ir": [2.56, 2.57, 2.57]}, "next_atom_beyond_those_A": 3.5, "Voronoi_volume_A3": 11.4, "from_the_nearest_Ir_site_A": 2.45, "Bader_charge_e": -0.2}, "host_atoms_well_off_their_sites": 1, "over_the_lowest_form_eV": {"r²SCAN": 0.62}}, {"form": "D", "Ir_atom_farthest_off_a_site": {"height_A": 0.72, "neighbours_A": {"N": [1.95], "Ti": [2.19, 2.31, 2.49], "Ir": [2.49]}, "next_atom_beyond_those_A": 2.61, "Voronoi_volume_A3": 11.9, "from_the_nearest_Ir_site_A": 2.25, "Bader_charge_e": -0.64}, "host_atoms_well_off_their_sites": 2, "over_the_lowest_form_eV": {"r²SCAN": 1.01}}, {"form": "E", "Ir_atom_farthest_off_a_site": {"height_A": 0.72, "neighbours_A": {"N": [1.96], "Ti": [2.21, 2.35, 2.48], "Ir": [2.5, 2.56]}, "next_atom_beyond_those_A": 2.79, "Voronoi_volume_A3": 12.1, "from_the_nearest_Ir_site_A": 2.14, "Bader_charge_e": -0.65}, "host_atoms_well_off_their_sites": 2, "over_the_lowest_form_eV": {"r²SCAN": 1.06}}, {"form": "F", "Ir_atom_farthest_off_a_site": {"height_A": 0.64, "neighbours_A": {"N": [1.98], "Ti": [2.23, 2.36, 2.47], "Ir": [2.47, 2.57, 2.6]}, "next_atom_beyond_those_A": 3.04, "Voronoi_volume_A3": 12.6, "from_the_nearest_Ir_site_A": 2.04, "Bader_charge_e": -0.58}, "host_atoms_well_off_their_sites": 2, "over_the_lowest_form_eV": {"r²SCAN": 1.56}}, {"form": "G", "Ir_atom_farthest_off_a_site": {"height_A": 0.77, "neighbours_A": {"N": [1.96], "Ti": [2.24, 2.25, 2.45], "Ir": [2.47]}, "next_atom_beyond_those_A": 2.62, "Voronoi_volume_A3": 11.8, "from_the_nearest_Ir_site_A": 2.11, "Bader_charge_e": -0.65}, "host_atoms_well_off_their_sites": 2, "over_the_lowest_form_eV": {"r²SCAN": 1.64}}, {"form": "H", "Ir_atom_farthest_off_a_site": {"height_A": -0.43, "neighbours_A": {"Ir": [2.26, 2.35, 2.42, 2.75], "Ti": [2.34, 2.47, 2.61]}, "next_atom_beyond_those_A": 2.98, "Voronoi_volume_A3": 13.0, "from_the_nearest_Ir_site_A": 1.15, "Bader_charge_e": -0.75}, "host_atoms_well_off_their_sites": 2, "over_the_lowest_form_eV": {"r²SCAN": 2.19}}, {"form": "I", "Ir_atom_farthest_off_a_site": {"height_A": -0.45, "neighbours_A": {"Ir": [2.28, 2.34, 2.36], "Ti": [2.29, 2.52, 2.72]}, "next_atom_beyond_those_A": 2.91, "Voronoi_volume_A3": 13.3, "from_the_nearest_Ir_site_A": 1.29, "Bader_charge_e": -0.74}, "host_atoms_well_off_their_sites": 2, "over_the_lowest_form_eV": {"r²SCAN": 2.21}}, {"form": "J", "Ir_atom_farthest_off_a_site": {"height_A": -0.47, "neighbours_A": {"Ir": [2.27, 2.31, 2.36], "Ti": [2.39, 2.51, 2.67]}, "next_atom_beyond_those_A": 2.92, "Voronoi_volume_A3": 13.5, "from_the_nearest_Ir_site_A": 1.35, "Bader_charge_e": -0.68}, "host_atoms_well_off_their_sites": 2, "over_the_lowest_form_eV": {"r²SCAN": 2.49}}], "formation_energy_eV": {"r²SCAN": 4.71, "PBEsol": 4.68, "RPBE": 4.38}, "main_hops": [{"hop": 1, "between_forms": ["A", "A"], "atoms_that_move_A": [["Ir", 2.49], ["Ti", 1.16], ["Ti", 0.94]], "Ir_at_the_top": {"height_A": 0.69, "neighbours_A": {"N": [2.1, 2.56, 2.67], "Ti": [2.27, 2.29, 2.45], "Ir": [2.52, 2.56, 2.71]}, "next_atom_beyond_those_A": 2.74, "Voronoi_volume_A3": 11.8, "Bader_charge_e": -0.38}, "top_over_its_two_ends_eV": {"r²SCAN": [0.93, 0.93]}, "top_over_the_lowest_form_eV": {"r²SCAN": 0.93}}, {"hop": 2, "between_forms": ["I", "H"], "atoms_that_move_A": [["Ir", 1.86], ["Ir", 1.83], ["Ir", 1.04], ["Ir", 0.88]], "Ir_at_the_top": {"height_A": -0.93, "neighbours_A": {"Ir": [2.34, 2.39, 2.44, 2.68, 2.81, 2.86, 2.91], "Ti": [2.4]}, "next_atom_beyond_those_A": 3.12, "Voronoi_volume_A3": 14.6, "Bader_charge_e": -0.45}, "top_over_its_two_ends_eV": {"r²SCAN": [0.48, 0.51]}, "top_over_the_lowest_form_eV": {"r²SCAN": 2.69}}, {"hop": 3, "between_forms": ["I", "J"], "atoms_that_move_A": [["Ir", 1.94], ["Ir", 1.71], ["Ir", 0.99], ["Ir", 0.92]], "Ir_at_the_top": {"height_A": -0.6, "neighbours_A": {"Ir": [2.29, 2.34, 2.42, 2.69], "Ti": [2.51, 2.53, 2.61]}, "next_atom_beyond_those_A": 3.03, "Voronoi_volume_A3": 13.6, "Bader_charge_e": -0.67}, "top_over_its_two_ends_eV": {"r²SCAN": [0.5, 0.23]}, "top_over_the_lowest_form_eV": {"r²SCAN": 2.72}}], "lowest_route_along_[-101]": {"hops_in_a_repeat": 6, "repeat_A": {"[-101]": 10.88, "[1-21]": 0.0}, "highest_hop": 3, "migration_barrier_eV": {"r²SCAN": 2.72, "PBEsol": 3.0, "RPBE": 2.42}}, "lowest_route_along_[1-21]": {"hops_in_a_repeat": 6, "repeat_A": {"[-101]": 5.44, "[1-21]": 9.42}, "highest_hop": 3, "migration_barrier_eV": {"r²SCAN": 2.72, "PBEsol": 3.0, "RPBE": 2.42}}}], "result": {"in the perfect crystal": {"carried_in_r²SCAN_by": "the Ir vacancy", "activation_energy_eV": {"r²SCAN": 4.33, "PBEsol": 4.71, "RPBE": 4.07}}, "along [-101]": {"carried_in_r²SCAN_by": "the Ir vacancy", "activation_energy_eV": {"r²SCAN": 3.52, "PBEsol": 3.83, "RPBE": 3.3}}, "along [1-21]": {"carried_in_r²SCAN_by": "the Ir vacancy", "activation_energy_eV": {"r²SCAN": 3.52, "PBEsol": 3.83, "RPBE": 3.3}}, "easiest_direction_less_the_perfect_crystal_eV": {"r²SCAN": -0.81, "PBEsol": -0.87, "RPBE": -0.77}, "agreement": "The methods agree on the sign. In r²SCAN, PBEsol and RPBE the activation energy is lower along the interface. They span 0.10 eV, or 11% of the largest.", "log10_rates": {"about": "The common logarithm of (kT/h) exp(−E/kT), per second, with that activation energy as E. The prefactor is assumed, and entropies and correlation are left out, so it may be off by a few powers of ten.", "at_100_C": {"easiest direction": {"r²SCAN": -34.7, "PBEsol": -38.8, "RPBE": -31.7, "spread": 7.1}, "perfect crystal": {"r²SCAN": -45.6, "PBEsol": -50.7, "RPBE": -42.1, "spread": 8.6}}, "at_400_C": {"easiest direction": {"r²SCAN": -13.2, "PBEsol": -15.5, "RPBE": -11.6, "spread": 3.9}, "perfect crystal": {"r²SCAN": -19.3, "PBEsol": -22.1, "RPBE": -17.3, "spread": 4.8}}}}, "structures": {"of": "the Ir vacancy, at the interface, relaxed in r²SCAN", "cell_A": [[10.8748, 0.0, 0.0], [-5.4374, 9.4178, 0.0], [5.4374, -3.1393, 22.7769]], "interface_at_z_A": 11.39, "symbols": "N N N N N N N N N N N N N Ti Ti Ti Ti Ti Ti Ti Ti Ti Ti Ti Ti Ti Ir Ir Ir Ir Ir Ir Ir Ir Ir Ir Ir Ir Ir Ir Ir Ir Ti Ti Ti Ti Ti Ti Ti Ti Ti Ti Ti Ti Ti N N N N N N N N N N N N N Ti Ti Ti Ti Ti Ti Ti Ti Ti Ti Ti Ti Ti N N N N N N N N N N N N N Ti Ti Ti Ti Ti Ti Ti Ti Ti Ti Ti Ti Ti Ir Ir Ir Ir Ir Ir Ir Ir Ir Ir Ir Ir Ir Ir Ir Ir Ir Ir Ir Ir Ir Ir Ir Ir Ir Ir Ir Ir Ir Ir Ir Ir Ir Ir Ir Ir Ir Ir Ir Ir Ir Ir Ir Ir Ir Ir Ir Ir Ir Ir Ir Ir Ir Ir Ir Ir Ir Ir Ir Ir Ir Ir Ir Ir Ir Ir Ir Ir Ir Ir Ir Ir Ir Ir Ir Ir Ir Ir Ir", "lowest_form_A": [[10.06, 3.41, 18.51], [12.15, 1.18, 18.54], [2.07, 4.09, 18.52], [14.24, -1.0, 18.51], [4.22, 1.89, 18.58], [4.96, 4.81, 18.58], [-0.0, 6.28, 18.48], [6.3, -0.26, 18.52], [7.12, 2.71, 18.58], [7.94, 5.58, 18.52], [8.32, -2.42, 18.51], [9.21, 0.51, 18.54], [11.26, -1.7, 18.54], [8.82, 2.23, 19.69], [10.87, -0.0, 19.68], [11.68, 2.86, 19.7], [12.95, -2.13, 19.7], [2.96, 0.66, 19.69], [3.66, 3.53, 19.69], [9.62, 5.13, 19.69], [5.07, -1.48, 19.69], [5.98, 1.4, 19.69], [6.66, 4.48, 19.69], [1.62, 5.77, 19.69], [8.0, -0.73, 19.7], [4.53, 6.53, 19.69], [-0.0, 6.28, 21.84], [4.01, -0.76, 21.88], [2.68, 1.65, 21.89], [1.41, 3.98, 21.88], [2.77, 6.32, 21.88], [6.72, -0.77, 21.88], [5.36, 1.6, 22.01], [4.14, 3.97, 22.01], [5.53, 6.27, 21.89], [9.54, -0.8, 21.83], [8.1, 1.49, 21.89], [6.81, 3.85, 22.01], [8.18, 6.21, 21.88], [12.23, -0.75, 21.83], [10.84, 1.55, 21.83], [9.53, 3.86, 21.88], [7.48, 7.19, 12.49], [9.61, 4.92, 12.43], [4.9, -1.38, 12.43], [0.89, 2.88, 12.49], [1.8, 5.85, 12.42], [7.93, -0.67, 12.49], [2.88, 0.73, 12.48], [3.81, 3.64, 12.5], [4.64, 6.55, 12.48], [10.87, -0.01, 12.5], [5.8, 1.48, 12.5], [6.69, 4.29, 12.5], [8.79, 2.12, 12.48], [-1.68, 6.72, 13.57], [0.46, 4.6, 13.57], [1.22, 7.5, 13.57], [2.54, 2.41, 13.68], [3.37, 5.32, 13.66], [9.6, -1.19, 13.64], [4.58, 0.25, 13.66], [5.44, 3.14, 13.71], [6.26, 6.0, 13.68], [12.53, -0.52, 13.64], [7.51, 0.99, 13.68], [8.36, 3.84, 13.66], [10.48, 1.69, 13.64], [7.95, 5.54, 14.84], [10.05, 3.38, 14.84], [-0.0, 6.27, 14.76], [12.14, 1.2, 14.87], [2.09, 4.11, 14.84], [2.92, 7.01, 14.84], [3.34, -0.98, 14.84], [4.19, 1.92, 14.86], [5.01, 4.82, 14.86], [11.28, -1.7, 14.87], [6.26, -0.24, 14.83], [7.11, 2.66, 14.86], [9.2, 0.5, 14.87], [9.63, 5.07, 16.06], [11.72, 2.9, 16.08], [1.66, 5.8, 16.06], [2.93, 0.71, 16.1], [3.76, 3.62, 16.11], [4.58, 6.52, 16.1], [5.02, -1.46, 16.06], [5.86, 1.45, 16.11], [6.69, 4.35, 16.11], [12.96, -2.19, 16.08], [7.94, -0.72, 16.08], [8.79, 2.18, 16.1], [10.87, -0.0, 16.09], [8.36, 3.87, 17.34], [10.47, 1.7, 17.31], [0.42, 4.59, 17.32], [12.55, -0.5, 17.32], [2.51, 2.4, 17.33], [3.33, 5.3, 17.34], [9.2, 6.75, 17.32], [4.61, 0.23, 17.34], [5.44, 3.14, 17.38], [6.26, 6.04, 17.33], [6.68, -1.93, 17.32], [7.54, 0.97, 17.33], [9.6, -1.2, 17.31], [-4.07, 8.65, 1.4], [-0.02, 1.57, 1.39], [-1.41, 3.92, 1.41], [-2.73, 6.32, 1.4], [-1.34, 8.67, 1.41], [2.7, 1.57, 1.37], [1.32, 3.9, 1.4], [-0.0, 6.28, 1.45], [1.4, 8.61, 1.4], [5.46, 1.57, 1.37], [4.06, 3.9, 1.37], [2.74, 6.24, 1.41], [4.09, 8.62, 1.39], [8.16, 1.56, 1.37], [6.78, 3.94, 1.37], [5.44, 6.29, 1.37], [-2.72, 7.87, 3.61], [1.35, 0.8, 3.59], [-0.02, 3.14, 3.61], [-1.37, 5.5, 3.62], [0.0, 7.85, 3.62], [4.08, 0.8, 3.6], [2.71, 3.14, 3.6], [1.35, 5.49, 3.62], [2.73, 7.83, 3.61], [6.79, 0.78, 3.6], [5.43, 3.14, 3.6], [4.08, 5.48, 3.6], [5.44, 7.85, 3.59], [9.51, 0.78, 3.59], [8.14, 3.14, 3.6], [6.8, 5.5, 3.6], [-1.35, 7.06, 5.85], [2.72, -0.0, 5.82], [1.35, 2.35, 5.82], [-0.01, 4.72, 5.85], [1.34, 7.05, 5.85], [5.45, -0.01, 5.82], [4.08, 2.35, 5.82], [2.7, 4.7, 5.82], [4.07, 7.06, 5.82], [8.16, 0.0, 5.82], [6.8, 2.36, 5.82], [5.42, 4.71, 5.82], [6.79, 7.08, 5.82], [10.87, 0.0, 5.82], [9.51, 2.36, 5.82], [8.15, 4.73, 5.82], [4.1, -0.75, 8.0], [2.73, 1.56, 8.04], [1.35, 3.88, 8.01], [2.72, 6.24, 8.0], [6.83, -0.77, 8.01], [5.46, 1.58, 8.04], [4.07, 3.9, 8.04], [5.42, 6.27, 8.04], [9.52, -0.8, 8.04], [8.15, 1.59, 8.04], [6.77, 3.94, 8.04], [8.12, 6.31, 8.01], [12.24, -0.76, 8.04], [10.85, 1.57, 8.04], [9.47, 3.94, 8.0], [1.24, 5.51, 10.06], [0.04, 7.74, 10.06], [4.14, 0.77, 10.32], [2.67, 3.1, 10.33], [4.02, 5.44, 10.32], [2.72, 7.77, 10.27], [6.85, 0.77, 10.33], [5.43, 3.14, 10.34], [6.77, 5.55, 10.33], [5.46, 7.87, 10.34], [9.51, 0.76, 10.34], [8.13, 3.21, 10.32], [-1.3, 5.58, 10.07], [-2.66, 7.9, 10.28], [1.33, 0.8, 10.34], [-0.08, 3.17, 10.27]], "top_of_the_easiest_route_A": [[10.06, 3.41, 18.51], [12.15, 1.18, 18.54], [2.07, 4.09, 18.52], [14.24, -1.0, 18.51], [4.22, 1.89, 18.58], [4.96, 4.81, 18.58], [-0.0, 6.28, 18.48], [6.3, -0.26, 18.52], [7.12, 2.71, 18.58], [7.94, 5.58, 18.52], [8.32, -2.42, 18.51], [9.21, 0.51, 18.54], [11.26, -1.7, 18.54], [8.82, 2.23, 19.69], [10.87, -0.0, 19.68], [11.68, 2.86, 19.7], [12.95, -2.13, 19.7], [2.96, 0.66, 19.69], [3.66, 3.53, 19.69], [9.62, 5.13, 19.69], [5.07, -1.48, 19.69], [5.98, 1.4, 19.69], [6.66, 4.48, 19.69], [1.62, 5.77, 19.69], [8.0, -0.73, 19.7], [4.53, 6.53, 19.69], [-0.0, 6.28, 21.84], [4.01, -0.76, 21.88], [2.68, 1.65, 21.89], [1.41, 3.98, 21.88], [2.77, 6.32, 21.88], [6.72, -0.77, 21.88], [5.36, 1.6, 22.01], [4.14, 3.97, 22.01], [5.53, 6.27, 21.89], [9.54, -0.8, 21.83], [8.1, 1.49, 21.89], [6.81, 3.85, 22.01], [8.18, 6.21, 21.88], [12.23, -0.75, 21.83], [10.84, 1.55, 21.83], [9.53, 3.86, 21.88], [7.5, 7.18, 12.49], [9.67, 4.93, 12.49], [4.93, -1.48, 12.5], [0.97, 2.89, 12.43], [1.79, 5.87, 12.5], [7.93, -0.66, 12.5], [2.92, 0.7, 12.43], [3.8, 3.69, 12.46], [4.64, 6.56, 12.5], [10.89, -0.0, 12.51], [5.81, 1.51, 12.41], [6.71, 4.3, 12.5], [8.82, 2.13, 12.5], [-1.68, 6.69, 13.61], [0.48, 4.59, 13.61], [1.23, 7.52, 13.62], [2.55, 2.4, 13.7], [3.37, 5.34, 13.7], [9.6, -1.18, 13.65], [4.6, 0.25, 13.58], [5.42, 3.15, 13.67], [6.26, 6.01, 13.68], [12.53, -0.52, 13.64], [7.5, 1.01, 13.66], [8.38, 3.84, 13.67], [10.51, 1.71, 13.63], [7.95, 5.54, 14.84], [10.07, 3.37, 14.85], [0.0, 6.27, 14.82], [12.14, 1.19, 14.86], [2.1, 4.11, 14.84], [2.92, 7.03, 14.86], [3.33, -0.98, 14.84], [4.19, 1.92, 14.84], [5.01, 4.83, 14.87], [11.28, -1.7, 14.87], [6.26, -0.22, 14.83], [7.12, 2.66, 14.85], [9.2, 0.5, 14.87], [9.63, 5.07, 16.07], [11.73, 2.89, 16.08], [1.67, 5.8, 16.08], [2.94, 0.71, 16.09], [3.77, 3.61, 16.11], [4.59, 6.52, 16.1], [5.02, -1.45, 16.07], [5.86, 1.45, 16.1], [6.69, 4.34, 16.11], [12.96, -2.19, 16.08], [7.94, -0.7, 16.09], [8.79, 2.19, 16.09], [10.88, 0.0, 16.09], [8.36, 3.88, 17.34], [10.47, 1.7, 17.31], [0.42, 4.59, 17.33], [12.55, -0.5, 17.31], [2.51, 2.39, 17.32], [3.34, 5.31, 17.34], [9.2, 6.75, 17.32], [4.61, 0.23, 17.33], [5.44, 3.13, 17.37], [6.26, 6.04, 17.33], [6.68, -1.92, 17.32], [7.54, 0.98, 17.32], [9.61, -1.2, 17.32], [-4.08, 8.65, 1.38], [-0.03, 1.56, 1.38], [-1.41, 3.92, 1.41], [-2.73, 6.32, 1.41], [-1.35, 8.67, 1.41], [2.7, 1.57, 1.37], [1.31, 3.9, 1.4], [-0.01, 6.28, 1.45], [1.39, 8.61, 1.4], [5.45, 1.57, 1.37], [4.06, 3.9, 1.37], [2.73, 6.24, 1.41], [4.09, 8.62, 1.38], [8.15, 1.56, 1.37], [6.78, 3.94, 1.37], [5.44, 6.29, 1.37], [-2.73, 7.87, 3.61], [1.34, 0.79, 3.59], [-0.03, 3.13, 3.61], [-1.37, 5.5, 3.62], [0.0, 7.86, 3.61], [4.07, 0.8, 3.6], [2.7, 3.13, 3.6], [1.36, 5.48, 3.61], [2.73, 7.83, 3.6], [6.79, 0.78, 3.6], [5.42, 3.14, 3.59], [4.08, 5.48, 3.6], [5.43, 7.84, 3.59], [9.5, 0.77, 3.59], [8.12, 3.13, 3.6], [6.78, 5.49, 3.6], [-1.38, 7.08, 5.8], [2.71, 0.0, 5.82], [1.34, 2.34, 5.81], [-0.01, 4.69, 5.81], [1.36, 7.06, 5.81], [5.44, 0.01, 5.82], [4.06, 2.34, 5.84], [2.71, 4.68, 5.82], [4.06, 7.05, 5.82], [8.15, 0.0, 5.82], [6.78, 2.36, 5.84], [5.42, 4.7, 5.83], [6.77, 7.07, 5.81], [10.86, -0.0, 5.82], [9.49, 2.35, 5.81], [8.14, 4.72, 5.8], [-0.02, 6.28, 7.97], [4.1, -0.76, 8.03], [2.68, 1.56, 8.04], [1.34, 3.88, 8.05], [2.71, 6.2, 8.04], [6.8, -0.78, 8.01], [5.4, 1.56, 8.08], [4.07, 3.88, 8.06], [5.42, 6.26, 8.04], [9.5, -0.82, 8.05], [8.12, 1.58, 8.04], [6.78, 3.93, 8.02], [8.13, 6.31, 8.0], [12.24, -0.78, 8.04], [10.83, 1.57, 8.04], [9.47, 3.95, 8.01], [1.28, 5.44, 10.19], [0.07, 7.81, 10.19], [3.3, 2.19, 10.61], [4.0, 5.42, 10.32], [2.72, 7.76, 10.3], [6.82, 0.74, 10.29], [5.57, 3.23, 10.29], [6.8, 5.59, 10.32], [5.44, 7.84, 10.38], [9.46, 0.75, 10.38], [8.17, 3.2, 10.32], [-1.38, 5.59, 10.17], [-2.67, 7.99, 10.29], [1.21, 0.75, 10.24], [-0.09, 3.12, 10.27]]}, "notes_on_the_results": {"doubts": ["For the Ir vacancy, at the interface: the host can rebuild around it into a structure that is 0.97 eV lower in r²SCAN, at the relaxations' settings. That was set aside, so its forms here are only metastable, and a route through rebuilt ones might have a lower top."]}, "run_times": ["search for forms and paths on the learned potential PET-MAD, 2 runs (186 to 188 atoms): 2,151 to 11,198 s each on 16 vCPUs (AMD EPYC).", "r²SCAN relaxations of forms, paths and saddles in the DFT code, 38 runs (186 to 188 atoms): 462 to 8,528 s each on 16 vCPUs (AMD EPYC, Intel Xeon, Intel Xeon Platinum 8259CL).", "search for forms and paths on the learned potential PET-MAD, 24 runs (107 to 188 atoms): 2 to 5,664 s each on 8 vCPUs (AMD EPYC, Intel Xeon).", "r²SCAN single point, with a search for lower electronic states, in the DFT code, 28 runs (109 to 188 atoms): 43 to 135 s each on one H100.", "PBEsol stresses of the perfect crystal, for its lattice, in the DFT code (1 atoms): 5 s on 16 vCPUs (AMD EPYC).", "PBEsol single point, with a search for lower electronic states, in the DFT code, 5 runs (186 to 188 atoms): 42 to 87 s each on one H100.", "RPBE stresses of the perfect crystal, for its lattice, in the DFT code (1 atoms): 5 s on 16 vCPUs (AMD EPYC).", "RPBE single point, with a search for lower electronic states, in the DFT code, 5 runs (186 to 188 atoms): 44 to 81 s each on one H100.", "r²SCAN single point, with a search for lower electronic states, in the DFT code, 6 runs (107 to 187 atoms): 40 to 126 s each on one H200.", "PBEsol single point, with a search for lower electronic states, in the DFT code, 6 runs (107 to 187 atoms): 20 to 70 s each on one H200.", "RPBE single point, with a search for lower electronic states, in the DFT code, 6 runs (107 to 187 atoms): 21 to 78 s each on one H200.", "r²SCAN relaxations of forms, paths and saddles in the DFT code, 5 runs (107 to 109 atoms): 592 to 1,720 s each on 8 vCPUs (AMD EPYC)."]}